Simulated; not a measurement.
{"step": "Si–O + a free H atom → Si• + H–O", "site": "one of the stack's own Si–O bonds", "place": "0.1 Å into the amorphous InGaZnO₄ from interface 2, amorphous InGaZnO₄ over amorphous SiO₂", "stack": "amorphous SiO₂ on amorphous InGaZnO₄", "series": ["the reactions of one bond (at Si156–O185, one of the stack's own Si–O bonds) in a stack of amorphous SiO₂ on amorphous InGaZnO₄, by the reagent"], "model": "The clean cell has 245 atoms and is 11.0 × 11.0 Å in the plane. It repeats 14 Å of amorphous InGaZnO₄ and 12 Å of amorphous SiO₂, with no vacuum. The periodic stack has 14 Å of amorphous InGaZnO₄ and 12 Å of amorphous SiO₂, with two abrupt interfaces and no hydrogen. Both glasses were melted and quenched together, with walls to keep their cations from mixing, on the learned potential NEP89, and then annealed on the learned potential PET-MAD, while a restraint kept the layers from polarising along the normal. This one was chosen from 8 that r²SCAN relaxed, by their energies, gaps, built-in fields and odd coordinations. r²SCAN aged it by keeping whichever of 644 local disturbances lowered it, and relaxed its atoms and its period at a fixed area. The disorder of so small a cell leaves a built-in field of about 0.6 V/nm in the amorphous SiO₂, in r²SCAN. It is one model of many possible local structures.", "method": "Plane-wave PAW DFT, with waves that fade out about a cutoff of 510 eV and end at 561, the one k-point (¼, ¼, ¼) and 0.01 eV of Gaussian smearing. A model of springs sketched routes for this step, with its possible partners and the sides from which they meet. PET-MAD and another learned potential followed those, and proposed 2 routes. The meta-GGA r²SCAN took a single point at each one's top, and relaxed the ends of each, with all atoms free in a fixed lattice.", "no_result": "No barrier could be calculated, as no route that was tried had both two stable ends and a converged band.", "each_route_in_r²SCAN": ["Its start had the H atom bonded to the stack, and not free.", "Its start had the H atom bonded to the stack, and not free."], "what_one_route's_ends_relaxed_to_in_r²SCAN": {"start": [{"atom": "H246", "bonds_angstrom": {"Zn47": 1.839}}, {"atom": "Si156", "bonds_angstrom": {"O211": 1.579, "O195": 1.621, "O81": 1.644, "O185": 1.698}, "bond_angles_degrees": [102.3, 104.0, 109.7, 110.1, 111.2, 119.2]}, {"atom": "O185", "bonds_angstrom": {"Si156": 1.698, "Ga8": 1.879, "In34": 2.254}, "bond_angles_degrees": [94.6, 131.9, 133.2]}], "end": [{"atom": "H246", "bonds_angstrom": {"O185": 1.003}}, {"atom": "Si156", "bonds_angstrom": {"O211": 1.561, "O195": 1.61, "O81": 1.616, "O185": 1.789}, "bond_angles_degrees": [102.2, 104.6, 105.8, 105.8, 116.0, 120.6]}, {"atom": "O185", "bonds_angstrom": {"H246": 1.003, "Si156": 1.789, "Ga8": 2.007}, "bond_angles_degrees": [99.9, 112.2, 137.8]}]}, "run_times": ["r²SCAN relaxation (245 atoms): 102 s on 16 vCPUs (AMD EPYC).", "r²SCAN single point with a search for lower states in the DFT code (245 atoms): 126 s on 16 vCPUs (AMD EPYC).", "sketches of the reaction's routes from a model of springs: 5 s on 2 vCPUs (AMD EPYC).", "searches for saddles and their ends with a learned potential, and not DFT (246 atoms): 46 s on one shared H100.", "r²SCAN single point, 2 runs (246 atoms): 81 to 82 s each on 16 vCPUs (AMD EPYC).", "r²SCAN relaxation of a reaction's end in the DFT code, 4 runs (246 atoms): 197 to 296 s each on 16 vCPUs (AMD EPYC, Intel Xeon).", "search of the reaction's routes with the learned potential PET-MAD (246 atoms): 968 s on 16 vCPUs (Intel Xeon)."]}